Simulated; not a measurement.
{"film": "amorphous In–Zn oxide (In:Zn = 1:1)", "defect": "one Cl in place of an O", "series": "Cl atoms in place of O in amorphous In–Zn oxide (In:Zn = 1:1), from site to site", "method": "Plane-wave PAW DFT in our DFT code, at the one k-point (¼, ¼, ¼) and at the film's own fixed lattice. r²SCAN found the structures, with the middle of a smooth cutoff at 330 eV in the searches and then at 540 eV. HSE06, DD-PBE0 and HISS are single points at those structures, at 510 eV. DD-PBE0 has 1/ε∞ = 0.248 of exact exchange, by the film's calculated ε∞, and HISS is a double range-separated hybrid. An even number of electrons was relaxed without spin, and then tested for a lower magnetic state in r²SCAN, but not in the hybrids. \"HSE06, relaxed\" is no single point, but has each structure converged again in HSE06. At each charge DFT relaxed starting structures about the site. Where a first round of those gave a form of the wanted sort, with an even number of electrons, a learned potential proposed more. The lowest form of that sort was taken, which needn't be the lowest in the cell. Where hops were searched, it then settled, step by step, into any lower minimum that it reaches with its charge kept, either over less than 0.2 eV or, if that minimum is no hop away, by a way no higher than its lowest hop. The film wasn't annealed about it. At +1 it's the ion Cl⁻ at the chosen O's site, or within 2.5 Å of it. At −1, r²SCAN searched for a form that traps two further electrons on metals, of which one lies within 4.2 Å of that site or of the ion. Where there is none, or the level (+1/−1) lies over the conduction edge, it's a shallow donor as far as this search shows, and any such trap is at most metastable. Its starts had the ion at or beside its site, so that form and level are for an ion that has had no time to diffuse away. Parting into a neutral vacancy and a distant ion is often lower, and is estimated apart, where both were calculated. That adds the vacancy's formation energy to that of the added ion that is its cell's lowest in r²SCAN, with no interaction or barrier. Charge 0 wasn't searched, since all three traps of one electron that we tested gave it to the band in a larger cell. A hop moves the defect by over 1.5 Å, or changes which anions are bonded to each other. It keeps its charge all the way, and in r²SCAN has a barrier back of at least 0.15 eV. Ways on which the charge leaves for a band weren't aimed at, and don't count. A move of under 2.5 Å counts only if the ion both loses a metal and gains one. Changing places with an O was hardly searched. A hop may only cross the void that it's in, and leaving that can take several times as much, so the lowest doesn't show how mobile it is. Its hops were aimed at places between the film's atoms. Most leave its own site vacant, though an O may move in. Those by way of a second vacancy, which may be far lower, weren't searched. A hop's barrier is r²SCAN's highest saddle over the start, with no zero-point energy or correction for images. Where it has several, those within 0.1 eV of that one were tested too, and some lower ones, as where its prefactor is large. Its rate adds the waiting time over any of them that lengthens the wait by a quarter or more in some method. An untested one may still be the slowest. A rate is along that one way, and counts no time in any minimum but the start. A hop's end may fall further. A single hop may be undone, so these aren't the activation energies of diffusion. Climbing-image nudged elastic bands (NEBs) ran towards the likeliest neighbouring minima. A saddle was sought at each hump, and any that converged was relaxed down both sides, until saddles, or NEBs with no hump, joined the two ends, or a few rounds had run. The lowest hops found are given, with each sort of end in turn. Rates are from harmonic transition-state theory with quantum modes and no thermal expansion, times Skodje and Truhlar's tunnelling factor for a parabolic barrier. A prefactor is one saddle's rate divided by exp(−barrier/kT), so it includes the zero-point energy, which the barrier leaves out. Every method's rate has r²SCAN's prefactor, in which any other mode within 15 cm⁻¹ of zero counts as 15. The modes are the whole cell's, at the lower cutoff. Structures and charges are r²SCAN's. A way that was still unjoined after a few rounds of NEBs was dropped, unless those put it under every joined hop, in which case more were run. In, Ga and Zn count as bonded to O, F or N within 2.65, 2.35 and 2.5 Å, and to Cl within 0.35 more. Two anions are bonded within 2.1 Å, or 2.3 with Cl. A metal's count of O leaves out an added O₂. Its bond to O is broken or made if it passes that length by 0.15 Å on both sides.", "film's_making": "The film is modelled by 7 cubic, periodic and stoichiometric cells of 162 atoms, with no surface and no hydrogen of their own. A learned potential cooled each from a melt, at 10 K/ps from 1,900 to 700 K, at no pressure. 5 more of this film's cells were dropped for beginning to crystallise. r²SCAN relaxed the cells to zero pressure, though a cube keeps a shear stress of about 1 GPa, and aged them: it put a vacancy (neutral, and +2) or a proton at each O, or a hydride beside each metal atom, relaxed, undid that and relaxed again, and kept any form that was over 0.04 eV lower with no O–O or metal–metal bond. A wider search can still find lower ones. A sputtered or ALD film isn't made so, and its structure may differ.", "known_errors": "At 14 sites of seven such defects in two compositions, r²SCAN's search was repeated with about twice the starts and paths. Two, of F and Cl in an O's place, found lower starts and hadn't ended. Of the others' 14 lowest barriers, eight stayed within 0.05 eV, and six fell, by 3 to 23%, so a lower hop is often missed. Converged again in cells four times as large, in r²SCAN at the lower cutoff, 13 barriers moved by 0.06 eV (root mean square; 4% of their mean), and one of them by about 20%. Another, which moves 26 atoms, didn't converge there. At the same structures, 94 r²SCAN barriers, none of them O₂'s, differed in VASP by 0.05 eV (root mean square; 4% of their mean), and the oxide ion's by 9%. Against the RPA at the same structures, 131 barriers of F, Cl, N₂ and the oxide ion differed by 8% in r²SCAN, 4% in HSE06, 5% in DD-PBE0 and 14% in HISS (root mean squares, over their mean of 1.3 eV). These defects' prefactors weren't tested, and nor was the harmonic approximation.", "lab_check": "We know of no measured barrier or rate that is surely this defect's, so these values are unchecked.", "cell": {"atoms": "In36 Zn36 O90", "side_Å": 12.76, "film's_density_g/cm³": 6.32}, "site": "cell 4, site 126 (In3), an O that was chosen at random, apart from its cell's others, though its defect then led to a lower form of the cell", "charges": [{"charge": "+1", "start": {"it_is": "a chloride ion", "its_anions": [{"atom": "Cl", "its_metals_(and_how_many_O_each_has)": "In at 2.52 Å (5 O), In at 2.58 Å (5 O), In at 2.63 Å (5 O)", "Bader_charge_e": -0.66}]}, "search": "18 relaxations at neighbouring places, 17 NEBs and 12 saddles, some of which may be the same", "hops": [{"hop": "Cl moves to another place", "its_move_Å": 2.77, "its_metals": {"kept": "In", "lost": "In2", "gained": "In2"}, "from_its_site_at_the_start_and_the_end_Å": [0.6, 2.9], "an_O_ends_within_1_Å_of_where_it_was": false, "saddles_on_the_way": 2, "film's_change": {"furthest_move": "Cl by 2.77 Å", "move_over_0.5_Å": "1 Cl, 15 O, 2 Zn and 6 In", "bonds_broken": "9 In–O and 9 Zn–O", "bonds_made": "10 In–O and 3 Zn–O"}, "saddle": {"its_unstable_mode_moves_most": "Cl", "its_anions": [{"atom": "Cl", "its_metals_(and_how_many_O_each_has)": "In at 2.43 Å (4 O), In at 2.51 Å (4 O), In at 2.92 Å (6 O)", "Bader_charge_e": -0.65}], "imaginary_wavenumber_cm⁻¹": 50}, "end": {"it_is": "a chloride ion", "its_anions": [{"atom": "Cl", "its_metals_(and_how_many_O_each_has)": "In at 2.42 Å (4 O), In at 2.57 Å (5 O), In at 2.67 Å (4 O)", "Bader_charge_e": -0.64}]}, "end_over_the_start_eV": {"r²SCAN": 1.13, "HSE06": 1.17, "DD-PBE0": 1.16, "HISS": 1.15}, "barrier_eV": {"r²SCAN": 1.61, "HSE06": 1.65, "DD-PBE0": 1.64}, "barrier's_range_across_methods": {"eV": 0.04, "percent_of_their_mean": 2}, "zero-point_change_eV": 0.03, "other_saddles_that_slow_it": [{"over_r²SCAN's_highest_eV": {"r²SCAN": -0.02, "HSE06": 0.11, "DD-PBE0": 0.1, "HISS": 0.29}, "imaginary_wavenumber_cm⁻¹": 27, "zero-point_change_eV": -0.02, "prefactor_THz": {"100 °C": 430.0, "250 °C": 450.0, "400 °C": 460.0}}], "rates": {"100 °C": {"prefactor_THz": 45.0, "log10_of_the_rate_per_second": {"r²SCAN": -8.1, "HSE06": -9.2, "DD-PBE0": -9.1, "HISS": -11.5}, "range_in_decades": 3.4}, "250 °C": {"prefactor_THz": 59.0, "log10_of_the_rate_per_second": {"r²SCAN": -1.8, "HSE06": -2.5, "DD-PBE0": -2.4, "HISS": -4.0}, "range_in_decades": 2.2}, "400 °C": {"prefactor_THz": 67.0, "log10_of_the_rate_per_second": {"r²SCAN": 1.7, "HSE06": 1.2, "DD-PBE0": 1.3, "HISS": 0.1}, "range_in_decades": 1.6}}, "notes": ["At the saddle, a run in relaxed HSE06 failed.", "At the end, relaxing in HSE06 led to another structure, with a move of 0.9 Å, so that has no value.", "Its rates count the other saddle given too, while the barrier and the prefactor beside them are those of r²SCAN's highest alone. A height over it is from single points at both saddles, as the search left them, with spin tested only at a narrow gap.", "Much of the cell rearranges on the way, so its barrier and prefactor may depend strongly on the cell's size."]}], "barriers_of_the_other_hops_that_were_found,_in_r²SCAN_at_the_lower_cutoff_eV": [2.56, 2.89], "notes": ["r²SCAN's search also met a minimum 0.18 eV under the start, with the defect 0.9 Å away and 24 of the atoms moved by over 0.5 Å. That may be a gain of the film's own."]}], "note_on_the_runs": "A run of rough relaxations has up to four, with the time of all and the steps of the longest.", "run_times": ["rough r²SCAN relaxations of a search, in our DFT code, 20 runs (162 atoms): 353 to 2,664 s each on 4 vCPUs (AMD EPYC, AMD EPYC 9755, Intel Xeon).", "rough r²SCAN bands, with their saddles and descents, in our DFT code, 61 runs (162 atoms): 235 to 7,602 s each on 4 vCPUs (AMD EPYC, AMD EPYC 9755, Intel Xeon).", "r²SCAN saddle search and single point, in our DFT code (162 atoms): 221 s on 8 vCPUs (AMD EPYC).", "single points in HSE06, DD-PBE0, HISS, with the search for lower states, in our DFT code, 2 runs (162 atoms): 38 to 39 s each on one H100.", "r²SCAN relaxation and single point, in our DFT code (162 atoms): 190 s on 8 vCPUs (AMD EPYC).", "HSE06 relaxation and single point, in our DFT code (162 atoms): 26 s on one H100.", "the whole cell's rough r²SCAN force constants, by finite differences, in our DFT code, 3 runs (162 atoms): 172 to 224 s each on one H100.", "single points in r²SCAN, HSE06, DD-PBE0, HISS, with the search for lower states, in our DFT code, 2 runs (162 atoms): 39 to 44 s each on one H100."]}